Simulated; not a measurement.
{"formula": "Y3Rh8Pt", "space_group": "R-3m", "property": "electric field gradients and quadrupole couplings", "method": {"name": "r²SCAN", "program": "dft", "known_error": "These runs use's own PAW data, which differ from the ground state's."}, "notes": ["The gradients are for atoms at rest. Vzz is the tensor's principal value of largest size. A site's number counts its element's sites in the structure's order.", "Spin–orbit coupling is left out, which can move the gradients at and beside Pt. In our tests it moved some heavy elements' by next to nothing, and Bi's in Bi₂Se₃ by over half.", "We haven't compared a gradient at Pt with measurement, so the known error doesn't cover it."], "caution": "Some of these results are doubtful; see the notes after them.", "values": {"sites": {"Y1": {"Vzz_1e21_V_per_m2": 7.73, "asymmetry": 0.0}, "Y2": {"Vzz_1e21_V_per_m2": 2.32, "asymmetry": 0.0}, "Rh1": {"Vzz_1e21_V_per_m2": 2.44, "asymmetry": 0.0}, "Rh2": {"Vzz_1e21_V_per_m2": -3.05, "asymmetry": 0.26}, "Pt": {"Vzz_1e21_V_per_m2": -19.6, "asymmetry": 0.0, "Vzz_axis": "along c"}}}, "structure": {"cell": {"a": 5.232, "c": 26.162}, "sites": [["Y", "3a", 0, 0, 0], ["Y", "6c", 0, 0, 0.1377], ["Rh", "6c", 0, 0, 0.3326], ["Rh", "18h", 0.1661, 0.8339, 0.2516], ["Pt", "3b", 0, 0, 0.5]], "relaxed_in": "r²SCAN", "starting_structure": "a guess, made by putting other elements into another crystal's structure, and relaxing or resizing it with learned potentials"}, "ground_state": {"method": "r²SCAN", "program": "dft", "energy_above_hull_meV_per_atom": 0, "magnetic_order": "none"}, "notes_on_the_results": {"notes": ["By Löwdin's projections in the DFT code, Pt's d orbitals hold 8.93 electrons, and dxy + dx²−y² − (dxz + dyz)/2 − dz² is +0.13, with z along the axis of Vzz. These counts move charge from anions to cations, so they compare only between sites with like neighbours, and to about 0.03 electron. A positive imbalance makes Vzz more positive, but uneven p orbitals, which aren't counted, often outweigh it.", "The gradient at Pt is what is left of large parts that cancel.", "At Y1, Y2, Rh1 and Rh2, a coarser mesh of k-points may change the gradient by up to a quarter, or by 0.04 × 10²¹ V/m² where it is small."]}, "run_times": {"this_property": ["r²SCAN single point with electric field gradients (12 atoms, 864 k-points): 72 s on 4 vCPUs (Intel Xeon).", "r²SCAN single point with electric field gradients on a coarser k-mesh as a check (12 atoms, 500 k-points): 69 s on 4 vCPUs (Intel Xeon).", "r²SCAN single point (12 atoms, 500 k-points): 36 s on 4 vCPUs (AMD EPYC).", "Together these used 12 vCPU-minutes."]}}